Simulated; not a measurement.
{"series": "The slip by 1/6[1 1 -2] on (1 1 1) in fcc Al, by biaxial strain", "what_changes": "the biaxial strain", "about": "These values are gathered from the members' own records, and the series may have further members that aren't given here. A pair of members is compared in the methods that have both. The methods disagree on it if two put it in opposite orders, each by more than any stated margin, and it's otherwise too close to tell if one is within that margin. Signs are counted likewise. A percentage is null where the mean size is within the margin. Agreement between methods doesn't show that they're right.", "quantities": [{"quantity": "the highest energy on the straight path, in mJ/m²", "methods_and_checks": [{"for": ["−2% of biaxial strain", "+2% of biaxial strain"], "about": "r²SCAN relaxed a member in the DFT code, with plane waves and PAW, and any other functional is a single point on that structure, scaled to its own volume but for HSE06 and TASK. The strain lies in the fault's plane, and the crystal is free along the normal. The energy of slip hasn't been checked against measurements. The effect of strain or of carriers hasn't been checked against measurements."}, {"for": ["none"], "about": "r²SCAN relaxed a member in the DFT code, with plane waves and PAW, and any other functional is a single point on that structure, scaled to its own volume but for HSE06 and TASK. The energy of slip hasn't been checked against measurements."}], "members": [{"member": "−2% of biaxial strain", "r2SCAN": 218.0, "PBEsol": 167.0, "RPBE": 152.0, "LDA": 169.0}, {"member": "none", "r2SCAN": 218.0, "PBEsol": 170.0, "RPBE": 155.0, "LDA": 172.0}, {"member": "+2% of biaxial strain", "r2SCAN": 222.0, "PBEsol": 175.0, "RPBE": 160.0, "LDA": 178.0}], "agreement": {"margin": 5.0, "all methods": {"on_each_member's_sign": {"agree": 3, "disagree": 0}, "on_each_pair's_order": {"agree": 0, "disagree": 0, "too_close_to_tell": 3}}, "PBEsol against r2SCAN": {"on_each_member's_sign": {"agree": 3, "disagree": 0}, "on_each_pair's_order": {"agree": 0, "disagree": 0, "too_close_to_tell": 3}, "mean_difference": -48.7, "mean_absolute_difference_as_percent_of_the_mean_size": 22.2, "mean_absolute_difference_in_changes_between_members_as_percent_of_their_mean_size": null}, "RPBE against r2SCAN": {"on_each_member's_sign": {"agree": 3, "disagree": 0}, "on_each_pair's_order": {"agree": 0, "disagree": 0, "too_close_to_tell": 3}, "mean_difference": -63.7, "mean_absolute_difference_as_percent_of_the_mean_size": 29.0, "mean_absolute_difference_in_changes_between_members_as_percent_of_their_mean_size": null}, "LDA against r2SCAN": {"on_each_member's_sign": {"agree": 3, "disagree": 0}, "on_each_pair's_order": {"agree": 0, "disagree": 0, "too_close_to_tell": 3}, "mean_difference": -46.3, "mean_absolute_difference_as_percent_of_the_mean_size": 21.1, "mean_absolute_difference_in_changes_between_members_as_percent_of_their_mean_size": null}}}]}